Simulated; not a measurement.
{"material": "P6₃/mmc Cd(0001) on Fd-3m Mg₂GeO₄(111)", "family": "metals on semiconductors and insulators", "design": {"substrate": "Mg2GeO4", "film": "Cd", "fit": 1}, "method": "One abrupt interface between two stoichiometric slabs in vacuum, at 0 K, with the film strained to the substrate. Indices are on the axes of each space group's standard setting. Each crystal was relaxed beforehand in r²SCAN+rVV10 in VASP. The learned potential PET-MAD ranked its faces and endings, and with D3 chose the arrangement, and but for magnetic metals and some other magnets set the film's thinning and inner displacements and each slab's far face, which DFT holds as they are. r²SCAN+rVV10 in our DFT code (PAW, 480 eV, dipole correction) relaxed up to 6 Å on each side of the interface, and the same atoms of each slab alone, for up to three pairs of endings. The values are those of the pair with the highest work of separation less the cost of its two cuts, which is the potential's less what the bare slabs gain in DFT. Band edges are those of the unstrained bulk crystals in HSE06, plus any spin–orbit shift from r²SCAN in VASP, lined up by the atoms' potentials in each slab's middle, and followed to the interface along any field there.", "check_against_measurements": {"summary": "The barriers were compared with published measurements on 249 pairs, whatever face was measured and with a pair's two barriers related by its measured gap, and were 0.45 eV off for electrons and 0.53 for holes (root mean square), with the largest misses on wide gaps. Their differences between two substrates under one metal beat predicting none, though for electrons only narrowly without the gaps of over 5 eV, but those between two metals on one substrate didn't: they were 0.44 eV off against 0.38, though 70% of those measured at 0.2 eV or more had the right sign. The works were compared with those of 62 pairs, mostly from liquid drops on ceramics or glass and then raised by 28% (the median by which the solid metals' calculated surface energies exceed their liquids' measured surface tensions), and were 0.76 J/m² too high on average, most of all on nitrides, SiC and diamond, and their differences were worse than predicting none (1.04 against 0.54 J/m²). The dipole is unchecked. Where two metals' barriers were calculated to differ by 0.65 eV or more, the measured difference was typically a third of that, so a ranking of metals is the calculation's, and may not hold in real contacts. The 25 electron barriers that were calculated at 0.6 eV or less, with 1.5 eV or more for holes, were 0.5 eV too low on average. About a fifth of the library was added after this comparison: most of its magnets, ordered alloys and semimetals, every crystal of over 24 atoms, and those with Pr, Nd or a noble gas. Eleven electron barriers with those metals, seven of them Cr's, were then 0.77 eV off, or 0.43 without Cr on BN, which was 2.2 eV too low. Three more were stopped unfinished.", "properties": {"electron barrier": {"bar": "missed, with an error in a change of substrate of 0.63 eV, against a bar of 0.40 and 1.31 for predicting no change", "least_change_taken_as_resolved": "0.65 eV"}, "hole barrier": {"bar": "missed, with an error in a change of substrate of 0.80 eV, against a bar of 0.40 and 1.71 for predicting no change", "least_change_taken_as_resolved": "0.8 eV"}}, "failed": {"a barrier's change between two metals on one substrate": "an error of 0.44 eV, against a bar of 0.40 and 0.38 for predicting no change", "work of separation": "an error in a change of 1.04 J/m², against a bar of 0.45 and 0.54 for predicting no change"}}, "known_limit": "Against measurements of liquid metals on crystals with a gap, this method's works of separation did worse than predicting no change. They are those of ideal, clean faces, and can be many times the measured ones, above all on diamond, SiC and nitrides. Our DFT code often warns that a k-mesh, which is shifted off Γ, lacks the crystal's symmetry. For 107 bulk crystals with that warning, the HSE06 gaps were within 0.1 eV of VASP's. Its effect on the slabs is untested.", "warnings": ["Nothing tests how far the two crystals would react in time, or whether this interface could be grown. Other faces, endings or oxygen contents can give very different values."], "caution": "Some of these results are doubtful; see the notes after them.", "substrate": {"formula": "Mg2GeO4", "space_group": "Fd-3m", "lattice_lengths_A": [8.221, 8.221, 8.221], "face": "(111)", "cells_in_the_ending": 2, "outer_planes_before_relaxing": "O₃, Mg₆ at 1.2 Å, O₈ at 2.4 Å, Ge₂ at 3.0 Å", "on_the_relaxed_bare_face": "each element's outermost atom lies at a depth of 0.0 Å for O, 0.9 Å for Mg and 3.0 Å for Ge", "hse06_gap_eV": 5.25, "r2scan_rvv10_gap_without_spin_orbit_coupling_eV": 4.12, "spin_orbit_coupling_included": true, "bare_ionisation_energy_eV": 9.97, "bare_electron_affinity_eV": 4.72}, "film": {"formula": "Cd", "space_group": "P6_3/mmc", "lattice_lengths_A": [2.981, 2.981, 5.549], "face": "(0001)", "cells_in_the_ending": 1, "outer_planes_before_relaxing": "Cd, Cd at 2.8 Å", "note": "The lattice lengths are the unstrained crystal's, and the bare levels the strained film's.", "bare_work_function_eV": 3.9}, "fit": "8 cells of Cd(0001) on 2 of Mg₂GeO₄(111), with [11-20] along [1-10], in 58.5 Å² and 152 atoms; the film is strained by −2.5% and −2.5% in the plane and +5.5% along its normal", "values": {"electron_barrier_eV": 0.41, "hole_barrier_eV": 4.84, "work_of_separation_J_per_m2": 1.21, "shortest_distance_across_A": 2.24, "interface_dipole_eV": -1.23}, "standard_errors": {}, "definitions": {"electron_barrier_eV": "The substrate's conduction edge less the Fermi level.", "hole_barrier_eV": "The Fermi level less the substrate's valence edge.", "work_of_separation_J_per_m2": "The energy to part the interface into two relaxed slabs, with the film still strained.", "shortest_distance_across_A": "The shortest distance between an atom of the substrate and one of the film.", "interface_dipole_eV": "How far joining raises the film's levels against the substrate's, from where a common vacuum level puts them."}, "search": ["the learned potential PET-MAD, with D3's dispersion, relaxed 48 placings of 3 pairs of endings, and has a work of separation of 1.21 J/m² for this one", "Mg₂GeO₄(111) is made neutral by a partly filled outer plane, and ends, before relaxing and in 2 cells of its face, in O₃, Mg₆ at 1.2 Å, O₈ at 2.4 Å, Ge₂ at 3.0 Å", "Cd ends, before relaxing and in one cell of its face, in Cd, Cd at 2.8 Å"], "other_endings": ["in the same DFT with Mg₂GeO₄ ending in O₅, Ge₂ at 0.6 Å, Mg₂ at 1.2 Å, Ge₂ at 1.8 Å, which ranks 0.13 J/m² behind: electron barrier 2.75 eV, hole barrier 2.50 eV, dipole −3.47 eV and work of separation 1.07 J/m², with a bare ionisation energy of 9.88 eV for Mg₂GeO₄ and Cd–O nearest across (its joined cell's furthest atom, of Cd, moved 1.39 Å; less sure, for a field in a slab, states deep in a bare slab's gap, a rearranged joined cell and a rearranged bare slab)", "in the same DFT with Mg₂GeO₄ ending in Mg₃, O₈ at 1.2 Å, Ge₂ at 1.8 Å, Mg₂ at 2.4 Å, which ranks 0.25 J/m² behind: electron barrier 1.80 eV, hole barrier 3.45 eV, dipole +0.88 eV and work of separation 1.01 J/m², with a bare ionisation energy of 6.47 eV for Mg₂GeO₄ and Cd–O nearest across (its joined cell's furthest atom, of Cd, moved 2.16 Å; less sure, for states deep in a bare slab's gap, a rearranged joined cell and a rearranged bare slab)"], "bonding": "shortest distance across 2.24 Å (Cd–O, the film's atom first); contacts within 1.17 times their covalent radii and 0.7 Å of both atoms' shortest: Cd–O 5.1 per nm² at 2.24–2.32 Å, Cd–Mg 5.1 per nm² at 3.01–3.28 Å", "structure": {"cell_A": [[-2.906, 5.034, 0.0], [-8.72, -5.034, 0.0], [0.0, 0.0, 46.08]], "symbols": "O O O O O Ge Ge Mg Mg Ge Ge O O O O O O O O Mg Mg Mg Mg Mg Mg O O O O O O O O Ge Ge Mg Mg Ge Ge O O O O O O O O Mg Mg Mg Mg Mg Mg O O O O O O O O Ge Ge Mg Mg Ge Ge O O O O O O O O Mg Mg Mg Mg Mg Mg O O O O O O O O Ge Ge Mg Mg Ge Ge O O O O O O O O Mg Mg Mg Mg Mg Mg O O O Cd Cd Cd Cd Cd Cd Cd Cd Cd Cd Cd Cd Cd Cd Cd Cd Cd Cd Cd Cd Cd Cd Cd Cd Cd Cd Cd Cd Cd Cd Cd Cd Cd Cd Cd Cd Cd Cd Cd Cd", "substrate_atoms": 112, "positions_from_the_learned_potential_A": [[-7.09, -2.02, 6.57], [-6.61, 2.14, 6.6], [-4.38, 4.05, 6.82], [-1.33, 2.26, 6.66], [-4.34, -0.15, 6.95], [-3.13, -1.46, 7.3], [-8.52, -2.51, 7.36], [-5.55, -3.05, 7.23], [-2.97, 1.71, 7.59], [-0.52, -0.25, 8.16], [-5.67, -0.01, 8.29], [-7.28, 0.72, 8.74], [-7.83, -4.21, 7.99], [-5.74, -1.73, 8.89], [-1.68, 0.81, 8.96], [-4.45, 0.97, 9.1], [-2.95, 3.29, 8.95], [-2.95, -1.61, 9.08], [-8.69, -1.78, 9.02], [-4.38, 2.57, 10.18], [-7.25, 2.45, 10.09], [-3.02, 0.05, 10.2], [-7.2, -2.47, 10.16], [-1.48, 2.49, 10.1], [-8.62, -0.08, 10.05], [-8.72, 1.63, 11.27], [-2.92, 1.71, 11.35], [-4.39, -0.88, 11.35], [-1.47, -0.81, 11.35], [-5.85, 1.68, 11.35], [-10.17, -0.81, 11.25], [-7.25, -0.85, 11.32], [-8.69, -3.37, 11.29], [-2.91, 5.03, 11.91], [-5.81, 0.0, 11.91], [-5.81, 3.36, 12.5], [-8.72, -1.68, 12.5], [-8.72, 1.68, 13.1], [-2.91, 1.68, 13.1], [-4.36, 2.52, 13.69], [-7.26, 2.52, 13.69], [-2.91, -0.0, 13.69], [-7.27, -2.52, 13.69], [-10.17, -2.52, 13.69], [-8.72, -0.0, 13.69], [-2.91, 5.03, 13.69], [-5.81, 0.0, 13.69], [-10.17, -0.84, 14.88], [-4.36, 4.2, 14.88], [-8.72, -3.36, 14.88], [-4.36, -0.84, 14.88], [-7.27, -0.84, 14.88], [-5.81, 1.68, 14.88], [-5.81, 3.36, 16.06], [-8.72, -1.68, 16.06], [-1.45, 0.84, 16.06], [-10.18, 0.84, 16.06], [-2.91, 3.36, 16.06], [-7.26, 0.84, 16.06], [-4.36, 0.84, 16.06], [-5.81, -1.67, 16.06], [-8.72, 1.68, 16.66], [-2.91, 1.68, 16.66], [-2.91, 5.03, 17.25], [-5.81, 0.0, 17.25], [-5.81, 3.36, 17.84], [-8.72, -1.68, 17.84], [-10.18, -0.84, 18.44], [-4.36, 4.2, 18.44], [-8.72, -3.36, 18.44], [-4.36, -0.84, 18.44], [-7.26, -0.84, 18.44], [-5.81, 1.67, 18.44], [-8.72, 1.68, 18.44], [-2.91, 1.68, 18.44], [-7.27, 0.84, 19.62], [-10.17, 0.84, 19.62], [-5.81, -1.68, 19.62], [-1.45, 0.84, 19.62], [-4.36, 0.84, 19.62], [-2.91, 3.36, 19.62], [-8.72, -5.03, 20.84], [-5.81, 0.0, 20.83], [-7.26, -2.52, 20.85], [-7.28, 2.51, 20.8], [-8.72, 0.0, 20.85], [-4.34, 2.5, 20.81], [-1.46, 2.51, 20.86], [-2.91, 0.02, 20.8], [-5.81, 3.35, 21.33], [-8.72, -1.68, 21.42], [-8.7, 1.68, 22.04], [-2.92, 1.65, 22.05], [-2.91, 5.03, 22.61], [-5.8, -0.0, 22.59], [-7.23, 0.82, 23.26], [-10.2, 0.81, 23.28], [-5.81, -1.64, 23.25], [-1.43, 0.8, 23.29], [-4.39, 0.81, 23.27], [-2.91, 3.39, 23.26], [-2.9, -1.67, 23.06], [-8.72, -1.67, 23.23], [-4.41, 2.54, 24.38], [-7.21, 2.55, 24.36], [-2.93, -0.02, 24.48], [-7.25, -2.54, 24.38], [-1.48, 2.49, 24.39], [-8.7, 0.03, 24.43], [-5.76, -3.31, 25.39], [-2.96, 1.72, 25.41], [-5.82, 3.33, 25.5], [-8.67, -3.32, 39.51], [-8.67, -5.0, 36.59], [-8.67, -3.32, 33.66], [-8.7, -4.95, 30.99], [-8.71, -2.08, 26.92], [-1.41, -0.8, 39.51], [-4.31, 2.55, 36.59], [-1.41, -0.8, 33.66], [-4.34, 2.57, 30.57], [-1.38, 0.3, 28.09], [-10.12, -0.8, 39.51], [-10.12, -2.48, 36.59], [-10.13, -0.8, 33.66], [-10.17, -2.43, 30.22], [-10.18, 0.23, 28.02], [-2.86, 1.72, 39.51], [-2.85, 0.04, 36.59], [-2.86, 1.72, 33.66], [-2.88, 0.05, 30.96], [-2.88, 2.73, 27.42], [-4.31, -0.8, 39.51], [-4.31, -2.48, 36.59], [-4.31, -0.8, 33.66], [-4.35, -2.51, 30.46], [-4.38, 0.27, 28.2], [-5.76, -3.32, 39.51], [-8.67, 0.04, 36.59], [-5.77, -3.32, 33.66], [-8.72, 0.0, 30.96], [-5.82, -2.33, 27.42], [-5.76, 1.72, 39.51], [-5.76, 0.04, 36.59], [-5.77, 1.72, 33.66], [-5.82, -0.02, 31.01], [-5.8, 2.84, 27.66], [-7.22, -0.8, 39.51], [-7.21, -2.48, 36.59], [-7.22, -0.8, 33.66], [-7.27, -2.48, 30.18], [-7.24, 0.2, 28.09]], "relaxed_positions_A": [[-7.09, -2.02, 6.57], [-6.61, 2.14, 6.6], [-4.38, 4.05, 6.82], [-1.33, 2.26, 6.66], [-4.34, -0.15, 6.95], [-3.13, -1.46, 7.3], [-8.52, -2.51, 7.36], [-5.55, -3.05, 7.23], [-2.97, 1.71, 7.59], [-0.52, -0.25, 8.16], [-5.67, -0.01, 8.29], [-7.28, 0.72, 8.74], [-7.83, -4.21, 7.99], [-5.74, -1.73, 8.89], [-1.68, 0.81, 8.96], [-4.45, 0.97, 9.1], [-2.95, 3.29, 8.95], [-2.95, -1.61, 9.08], [-8.69, -1.78, 9.02], [-4.38, 2.57, 10.18], [-7.25, 2.45, 10.09], [-3.02, 0.05, 10.2], [-7.2, -2.47, 10.16], [-1.48, 2.49, 10.1], [-8.62, -0.08, 10.05], [-8.72, 1.63, 11.27], [-2.92, 1.71, 11.35], [-4.39, -0.88, 11.35], [-1.47, -0.81, 11.35], [-5.85, 1.68, 11.35], [-10.17, -0.81, 11.25], [-7.25, -0.85, 11.32], [-8.69, -3.37, 11.29], [-2.91, 5.03, 11.91], [-5.81, 0.0, 11.91], [-5.81, 3.36, 12.5], [-8.72, -1.68, 12.5], [-8.72, 1.68, 13.1], [-2.91, 1.68, 13.1], [-4.36, 2.52, 13.69], [-7.26, 2.52, 13.69], [-2.91, -0.0, 13.69], [-7.27, -2.52, 13.69], [-10.17, -2.52, 13.69], [-8.72, -0.0, 13.69], [-2.91, 5.03, 13.69], [-5.81, 0.0, 13.69], [-10.17, -0.84, 14.88], [-4.36, 4.2, 14.88], [-8.72, -3.36, 14.88], [-4.36, -0.84, 14.88], [-7.27, -0.84, 14.88], [-5.81, 1.68, 14.88], [-5.81, 3.36, 16.06], [-8.72, -1.68, 16.06], [-1.45, 0.84, 16.06], [-10.18, 0.84, 16.06], [-2.91, 3.36, 16.06], [-7.26, 0.84, 16.06], [-4.36, 0.84, 16.06], [-5.81, -1.67, 16.06], [-8.72, 1.68, 16.66], [-2.91, 1.68, 16.66], [-2.91, 5.03, 17.25], [-5.81, 0.0, 17.25], [-5.81, 3.36, 17.84], [-8.72, -1.68, 17.84], [-10.18, -0.84, 18.44], [-4.36, 4.2, 18.44], [-8.72, -3.36, 18.44], [-4.36, -0.84, 18.44], [-7.26, -0.84, 18.44], [-5.81, 1.67, 18.44], [-8.72, 1.68, 18.44], [-2.91, 1.68, 18.44], [-7.27, 0.84, 19.62], [-10.17, 0.84, 19.62], [-5.81, -1.68, 19.62], [-1.45, 0.84, 19.62], [-4.36, 0.84, 19.62], [-2.91, 3.36, 19.62], [-8.72, -5.03, 20.83], [-5.81, 0.0, 20.81], [-7.26, -2.52, 20.85], [-7.28, 2.51, 20.79], [-8.72, 0.0, 20.84], [-4.34, 2.51, 20.79], [-1.46, 2.51, 20.85], [-2.91, 0.02, 20.79], [-5.81, 3.36, 21.33], [-8.72, -1.68, 21.43], [-8.71, 1.68, 22.05], [-2.92, 1.66, 22.05], [-2.91, 5.03, 22.61], [-5.8, 0.0, 22.59], [-7.23, 0.82, 23.26], [-10.2, 0.81, 23.27], [-5.81, -1.64, 23.24], [-1.42, 0.81, 23.28], [-4.39, 0.81, 23.27], [-2.9, 3.39, 23.25], [-2.9, -1.67, 23.06], [-8.72, -1.67, 23.23], [-4.41, 2.55, 24.38], [-7.21, 2.55, 24.37], [-2.92, -0.01, 24.48], [-7.24, -2.53, 24.4], [-1.48, 2.5, 24.41], [-8.69, 0.03, 24.46], [-5.75, -3.29, 25.4], [-2.96, 1.72, 25.41], [-5.81, 3.34, 25.49], [-8.73, -3.4, 39.46], [-8.73, -5.08, 36.54], [-8.74, -3.4, 33.61], [-8.72, -5.06, 30.9], [-8.71, -2.07, 26.99], [-1.47, -0.89, 39.46], [-4.37, 2.47, 36.54], [-1.47, -0.88, 33.61], [-4.36, 2.47, 30.58], [-1.39, 0.38, 27.95], [-10.19, -0.89, 39.46], [-10.18, -2.57, 36.54], [-10.19, -0.88, 33.61], [-10.18, -2.54, 30.27], [-10.18, 0.32, 27.83], [-2.92, 1.63, 39.46], [-2.92, -0.05, 36.54], [-2.92, 1.63, 33.61], [-2.9, -0.06, 30.83], [-2.89, 2.82, 27.46], [-4.37, -0.89, 39.46], [-4.37, -2.57, 36.54], [-4.38, -0.88, 33.61], [-4.37, -2.58, 30.46], [-4.36, 0.34, 28.06], [-5.83, -3.4, 39.46], [-8.73, -0.05, 36.54], [-5.83, -3.4, 33.61], [-8.74, -0.07, 30.8], [-5.79, -2.22, 27.45], [-5.83, 1.63, 39.46], [-5.82, -0.05, 36.54], [-5.83, 1.63, 33.61], [-5.84, -0.09, 30.94], [-5.79, 2.89, 27.68], [-7.28, -0.89, 39.46], [-7.28, -2.57, 36.54], [-7.28, -0.88, 33.61], [-7.3, -2.56, 30.15], [-7.25, 0.28, 27.96]], "largest_force_eV_per_A": 0.04}, "notes_on_the_results": {"warnings": ["Alone, the slab of Mg₂GeO₄ has states deep in its gap, as a face that isn't fully reconstructed does. Its bare levels, the dipole and the work may therefore be far from a real surface's, and so may the line-up where the crystals hardly bond.", "The joined cell has rearranged, moving an atom of O in Mg₂GeO₄ by 1.7 Å and an atom of Cd in Cd by 1.5 Å, and another search could end elsewhere.", "Alone, the slab of Mg₂GeO₄ has rearranged, moving an atom of O by 1.7 Å, much as in the joined cell. Its bare levels are that slab's, and the work is measured against it."]}, "run_times": ["structure search with the learned potential PET-MAD and D3 (152 atoms): 425 s on 16 vCPUs (Intel Xeon).", "r²SCAN+rVV10 potentials and edges of a bulk crystal in our DFT code (14 atoms): 4 s on 16 vCPUs (AMD EPYC).", "HSE06 band edges of a bulk crystal in our DFT code (14 atoms): 12 s on 16 vCPUs (AMD EPYC).", "r²SCAN+rVV10 relaxation of a slab in our DFT code, 7 runs (40 to 152 atoms): 70 to 799 s each on 16 vCPUs (AMD EPYC, Intel Xeon).", "r²SCAN+rVV10 single point of a slab in our DFT code, 7 runs (40 to 152 atoms): 67 to 657 s each on 16 vCPUs (Intel Xeon)."]}